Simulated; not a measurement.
{"series": "Adsorption of the compounds SiX4 on α-cristobalite SiO₂(101) with 4.9 Si–CH₃ per nm², beyond DFT", "what_changes": "the ligands", "about": "These values are gathered from the members' own records, and the series may have further members that aren't given here. A pair of members is compared in the methods that have both. The methods disagree on it if two put it in opposite orders, each by more than any stated margin, and it's otherwise too close to tell if one is within that margin. Signs are counted likewise. A percentage is null where the mean size is within the margin. Agreement between methods doesn't show that they're right.", "quantities": [{"quantity": "adsorption energy, in eV", "methods_and_checks": ["Plane-wave PAW DFT, with one adsorbate in a periodic slab's cell. A learned potential proposed the poses, r²SCAN+rVV10 relaxed the best, and the other functionals took its lowest structure, which they relaxed again on metals and left as it was elsewhere, so another form may be lower in them. Each value is for the lowest structure found in which the adsorbate stays whole, counted from the clean slab and the free adsorbate, and is negative for binding. A member that reacted in every start, or in effect in its lowest structure, is missing. Reactions weren't searched for and no barrier was calculated, so a member with no remark on a lower product may be only metastable too. Members can also differ in their cell, as each one's coverage shows, and unlike surfaces in their slab's thickness and in how fully they're ended. The methods beyond DFT are single points on r²SCAN+rVV10's structures. The RPA takes the whole slab and PBEsol's orbitals, and rSE adds renormalised single excitations. A CCSD(T)-corrected value is RPA+rSE's on the slab, or failing that r²SCAN+rVV10's, plus CCSD(T)'s difference from it on a capped cluster."], "members": [{"member": "SiH4", "note": "0.6 per nm²; no bond to the surface; in r²SCAN+rVV10 its class is unchecked against measurements; in CCSD(T) its class is unchecked against measurements", "CCSD(T)-corrected": -0.15, "RPA+rSE": -0.16, "RPA": -0.1, "r²SCAN+rVV10": -0.16, "rev-vdW-DF2": -0.15, "RPBE-D3": -0.19, "HSE06-D3": -0.22, "ωB97M-V": -0.2}, {"member": "SiCl4", "note": "0.6 per nm²; no bond to the surface; in r²SCAN+rVV10 its class is unchecked against measurements; in CCSD(T) its class is unchecked against measurements", "CCSD(T)-corrected": -0.27, "RPA+rSE": -0.29, "RPA": -0.19, "r²SCAN+rVV10": -0.29, "rev-vdW-DF2": -0.25, "RPBE-D3": -0.31, "HSE06-D3": -0.37, "ωB97M-V": -0.35}], "agreement": {"margin": 0.05, "all methods": {"on_each_member's_sign": {"agree": 2, "disagree": 0}, "on_each_pair's_order": {"agree": 1, "disagree": 0}}, "RPA+rSE against CCSD(T)-corrected": {"on_each_member's_sign": {"agree": 2, "disagree": 0}, "on_each_pair's_order": {"agree": 1, "disagree": 0}, "mean_difference": -0.015, "mean_absolute_difference_as_percent_of_the_mean_size": 7.1, "mean_absolute_difference_in_changes_between_members_as_percent_of_their_mean_size": 8.3}, "RPA against CCSD(T)-corrected": {"on_each_member's_sign": {"agree": 2, "disagree": 0}, "on_each_pair's_order": {"agree": 1, "disagree": 0}, "mean_difference": 0.065, "mean_absolute_difference_as_percent_of_the_mean_size": 31.0, "mean_absolute_difference_in_changes_between_members_as_percent_of_their_mean_size": 25.0}, "r²SCAN+rVV10 against CCSD(T)-corrected": {"on_each_member's_sign": {"agree": 2, "disagree": 0}, "on_each_pair's_order": {"agree": 1, "disagree": 0}, "mean_difference": -0.015, "mean_absolute_difference_as_percent_of_the_mean_size": 7.1, "mean_absolute_difference_in_changes_between_members_as_percent_of_their_mean_size": 8.3}, "rev-vdW-DF2 against CCSD(T)-corrected": {"on_each_member's_sign": {"agree": 2, "disagree": 0}, "on_each_pair's_order": {"agree": 1, "disagree": 0}, "mean_difference": 0.01, "mean_absolute_difference_as_percent_of_the_mean_size": 4.8, "mean_absolute_difference_in_changes_between_members_as_percent_of_their_mean_size": 16.7}, "RPBE-D3 against CCSD(T)-corrected": {"on_each_member's_sign": {"agree": 2, "disagree": 0}, "on_each_pair's_order": {"agree": 1, "disagree": 0}, "mean_difference": -0.04, "mean_absolute_difference_as_percent_of_the_mean_size": 19.0, "mean_absolute_difference_in_changes_between_members_as_percent_of_their_mean_size": 0.0}, "HSE06-D3 against CCSD(T)-corrected": {"on_each_member's_sign": {"agree": 2, "disagree": 0}, "on_each_pair's_order": {"agree": 1, "disagree": 0}, "mean_difference": -0.085, "mean_absolute_difference_as_percent_of_the_mean_size": 40.5, "mean_absolute_difference_in_changes_between_members_as_percent_of_their_mean_size": 25.0}, "ωB97M-V against CCSD(T)-corrected": {"on_each_member's_sign": {"agree": 2, "disagree": 0}, "on_each_pair's_order": {"agree": 1, "disagree": 0}, "mean_difference": -0.065, "mean_absolute_difference_as_percent_of_the_mean_size": 31.0, "mean_absolute_difference_in_changes_between_members_as_percent_of_their_mean_size": 25.0}}}]}